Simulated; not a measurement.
{"formula": "FrRhF6", "space_group": "R-3", "property": "magnetic ordering temperature, exchange couplings and magnons", "method": {"name": "r²SCAN fit to collinear orders' energies, with a classical Monte Carlo", "program": "The DFT code and UppASD 6.0.2", "known_error": "On insulators in our tests, it came within a quarter of the measured ordering temperature for 8 of 17, and was mostly too high."}, "notes": ["The couplings are from the energies of collinear orders, with the relaxed crystal held. 14 runs were made, in cells of up to 32 atoms. The k-meshes have 32 to 64 points.", "The magnons are from linear spin-wave theory without anisotropy.", "The Curie–Weiss temperature is much rougher than an ordering temperature, and can have the wrong sign where couplings compete.", "A coupling's neighbours are the number of such pairs that an atom of its first site has, on average.", "With the same couplings, quantum spins S would have mean-field and Curie–Weiss temperatures (S + 1)/S times as large as these classical ones.", "The values leave out spin–orbit coupling.", "The remaining notes are on the crystal's structure and ground state.", "Nearly all the compounds of Fr from which the hull is built are copies of like elements' compounds, so a missing competing phase is likelier than usual.", "The magnetic orders were compared without spin–orbit coupling, which is strong on Rh, and can change which is lowest.", "r²SCAN can choose the wrong magnetic order, or give one to a crystal that really has none."], "caution": "The crystal's structure or ground state is in some doubt; see the notes after the results.", "values": {"neel_temperature_K": 6.1, "mean_field_temperature_K": 8.6, "curie_weiss_temperature_K": -8.8, "model_keeps_the_order": true, "magnon_bandwidth_meV": 2.3, "fastest_magnon_speed_km_per_s": 1.1, "mean_spins_with_what_they_induce_μB": {"Rh": 2.0}, "chief_couplings": [{"pair": "Rh–Rh", "distance_Å": 5.3, "neighbours": 6, "spins": "opposed", "J_meV": -0.38}, {"pair": "Rh–Rh", "distance_Å": 7.06, "neighbours": 6, "spins": "parallel", "J_meV": 0.01}, {"pair": "Rh–Rh", "distance_Å": 7.91, "neighbours": 6, "spins": "parallel", "J_meV": -0.01}]}, "structure": {"cell": {"a": 7.91, "c": 8.081}, "sites": [["Fr", "3a", 0, 0, 0], ["Rh", "3b", 0, 0, 0.5], ["F", "18f", 0.0422, 0.2114, 0.6325]], "relaxed_in": "r²SCAN", "starting_structure": "a guess, made by putting other elements into another crystal's structure, with its cell estimated from like compounds, by learned potentials and a fit to DFT's volumes"}, "ground_state": {"method": "r²SCAN", "program": "dft", "energy_above_hull_meV_per_atom": 0, "magnetic_order": "antiferromagnetic"}, "notes_on_the_results": {"notes": ["They are fitted to E = −Σ J e·e over pairs of unit vectors, so a positive J favours parallel spins. There are 4 couplings, out to 8.1 Å, which take in those of longer bonds. Of the couplings, 1 is too small to tell from none, and taken as none. The fit misses the energies by 0.01 meV per spin, where those energies span 2.3 meV per spin.", "All of one atom's couplings add up to: Rh +2.22 meV. In such a sum each counts as positive where it favours this order. In the model, parallel spins lie 2.3 meV per spin above this order, with the structure held.", "In the model this order is stable against every small turn, so no spiral, canting or other order lies lower.", "The remaining notes are on the crystal's structure and ground state.", "Without a U, the gap in r²SCAN of a compound with moments on an open d shell can be several times too narrow."]}, "run_times": {"this_property": ["r²SCAN single point, 2 runs (16 atoms, 4×4×4 k-mesh, spin-polarised): 30 to 38 s each on 4 vCPUs (Intel Xeon).", "r²SCAN single point, 12 runs (spin-polarised): from 16 s (16 atoms, 64 k-points) to 1.8 min (32 atoms, 36 k-points) on 16 vCPUs, summing to 9.0 min.", "UppASD, classical Heisenberg Monte Carlo temperature scan with the model's ground state and spin waves (2 spins and 18 couplings per cell, supercells of some thousands of spins): 14 s on 16 vCPUs (Intel Xeon).", "Together these used 2.5 vCPU-hours."]}}